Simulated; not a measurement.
{"material": "P2₁/c ZrO₂(11-1) on P2/c MgWO₄(11-1)", "family": "junctions of semiconductors and insulators", "design": {"substrate": "MgWO4", "film": "ZrO2", "fit": 1}, "method": "One abrupt interface between two stoichiometric slabs in vacuum, at 0 K, with the film strained to the substrate. Indices are on the axes of each space group's standard setting. Each crystal was relaxed beforehand in r²SCAN+rVV10 in VASP. The learned potential PET-MAD ranked its faces and endings, and with D3 chose the arrangement, and but for magnetic metals and some other magnets set the film's thinning and inner displacements and each slab's far face, which DFT holds as they are. r²SCAN+rVV10 in our DFT code (PAW, 480 eV, dipole correction) relaxed up to 6 Å on each side of the interface, and the same atoms of each slab alone, for up to three pairs of endings. The values are those of the pair with the highest work of separation less the cost of its two cuts, which is the potential's less what the bare slabs gain in DFT. Band edges are those of the unstrained bulk crystals in HSE06, plus any spin–orbit shift from r²SCAN in VASP, lined up by the atoms' potentials in each slab's middle, and followed to the interface along any field there.", "check_against_measurements": {"summary": "The valence offsets were compared with published measurements on 103 pairs, whatever face was measured, and the conduction offsets on 40, many of them derived from measured gaps. They were 0.91 and 0.93 eV off (root mean square). Half of the valence offsets were within 0.38 eV, but 19 missed by over 1 eV, and the worst by 3.9 eV. Sorted afterwards, those with a face that is said to be made neutral by a partly filled plane, or with a warning of a field, did no better than predicting no change, and those with a gap of over 6 eV were about 1.2 eV off. The work and the dipole are unchecked. About a fifth of the library was added after this comparison: most of its magnets, ordered alloys and semimetals, every crystal of over 24 atoms, and those with Pr, Nd or a noble gas.", "properties": {"valence offset": {"bar": "missed, with a mean error in a change of 0.92 eV, against a bar of 0.35 and 1.76 for predicting no change", "least_change_taken_as_resolved": "0.95 eV"}, "conduction offset": {"bar": "missed, with a mean error in a change of 0.70 eV, against a bar of 0.35 and 1.42 for predicting no change", "least_change_taken_as_resolved": "0.95 eV"}}}, "warnings": ["Nothing tests how far the two crystals would react in time, or whether this interface could be grown. Other faces, endings or oxygen contents can give very different values."], "substrate": {"formula": "MgWO4", "space_group": "P2/c", "lattice_lengths_A": [4.658, 5.651, 4.908], "face": "(11-1)", "cells_in_the_ending": 1, "outer_planes_before_relaxing": "O₂, O at 0.4 Å, MgWO₂ at 1.0 Å, MgW at 1.3 Å", "on_the_relaxed_bare_face": "each element's outermost atom lies at a depth of 0.0 Å for O, 0.8 Å for Mg and 1.0 Å for W", "hse06_gap_eV": 4.81, "r2scan_rvv10_gap_without_spin_orbit_coupling_eV": 3.78, "spin_orbit_coupling_included": true, "bare_ionisation_energy_eV": 8.71, "bare_electron_affinity_eV": 3.89}, "film": {"formula": "ZrO2", "space_group": "P2_1/c", "lattice_lengths_A": [5.141, 5.22, 5.318], "face": "(11-1)", "cells_in_the_ending": 1, "outer_planes_before_relaxing": "O, O₂ at 0.5 Å, Zr₂O at 1.0 Å, Zr₂O at 1.4 Å", "on_the_relaxed_bare_face": "each element's outermost atom lies at a depth of 0.0 Å for O and 0.9 Å for Zr", "note": "The lattice lengths are the unstrained crystal's, and the bare levels the strained film's.", "hse06_gap_eV": 5.2, "r2scan_rvv10_gap_without_spin_orbit_coupling_eV": 4.13, "spin_orbit_coupling_included": true, "bare_ionisation_energy_eV": 7.85, "bare_electron_affinity_eV": 2.65}, "fit": "1 cell of ZrO₂(11-1) on 1 of MgWO₄(11-1), with [101] along [101], in 44.4 Å² and 156 atoms; the film is strained by +0.5% and −0.6% in the plane and +0.2% along its normal", "values": {"valence_offset_eV": 0.87, "conduction_offset_eV": 1.26, "work_of_separation_J_per_m2": 1.57, "shortest_distance_across_A": 1.97, "interface_dipole_eV": 0.01, "alignment": "staggered (type II), with the lower conduction edge in MgWO₄ and the higher valence edge in ZrO₂"}, "standard_errors": {}, "definitions": {"valence_offset_eV": "The film's valence edge less the substrate's.", "conduction_offset_eV": "The film's conduction edge less the substrate's.", "work_of_separation_J_per_m2": "The energy to part the interface into two relaxed slabs, with the film still strained.", "shortest_distance_across_A": "The shortest distance between an atom of the substrate and one of the film.", "interface_dipole_eV": "How far joining raises the film's levels against the substrate's, from where a common vacuum level puts them."}, "search": ["the learned potential PET-MAD, with D3's dispersion, relaxed 32 placings, and has a work of separation of 1.54 J/m² for this one", "MgWO₄ ends, before relaxing and in one cell of its face, in O₂, O at 0.4 Å, MgWO₂ at 1.0 Å, MgW at 1.3 Å", "ZrO₂ ends, before relaxing and in one cell of its face, in O, O₂ at 0.5 Å, Zr₂O at 1.0 Å, Zr₂O at 1.4 Å"], "other_endings": [], "bonding": "shortest distance across 1.97 Å (O–Mg, the film's atom first); contacts within 1.17 times their covalent radii and 0.7 Å of both atoms' shortest: O–Mg 2.3 per nm² at 1.97 Å, O–W 2.3 per nm² at 2.00 Å, Zr–O 6.8 per nm² at 2.18–2.45 Å", "structure": {"cell_A": [[6.74, 0.0, 0.0], [3.193, 6.591, 0.0], [0.0, 0.0, 53.76]], "symbols": "O O O Mg W O O W Mg O O O O O O Mg W O O W Mg O O O O O O Mg W O O W Mg O O O O O O Mg W O O W Mg O O O O O O Mg W O O W Mg O O O O O O Mg W O O W Mg O O O O O O Mg W O O W Mg O O O O O O Zr O Zr Zr O Zr O O O O O O Zr O Zr Zr O Zr O O O O O O Zr O Zr Zr O Zr O O O O O O Zr O Zr Zr O Zr O O O O O O Zr O Zr Zr O Zr O O O O O O Zr O Zr Zr O Zr O O O", "substrate_atoms": 84, "positions_from_the_learned_potential_A": [[3.49, 5.18, 7.46], [6.05, 5.07, 7.44], [5.25, 0.62, 7.69], [3.32, 0.49, 8.22], [5.01, 4.01, 8.45], [1.34, 1.03, 8.25], [3.66, 2.73, 8.22], [9.8, 6.54, 8.54], [1.69, 3.04, 8.8], [6.36, 3.01, 9.13], [8.54, 5.0, 9.42], [4.56, 5.11, 9.79], [3.58, 0.33, 10.26], [6.27, 0.43, 10.4], [1.85, 2.36, 10.71], [6.57, 2.3, 11.14], [8.19, 5.57, 11.19], [4.55, 2.74, 11.33], [6.83, 4.42, 11.46], [3.21, 1.6, 11.61], [4.82, 4.83, 11.74], [2.78, 4.8, 12.1], [1.84, 0.16, 12.37], [4.55, 0.26, 12.53], [6.81, 2.06, 13.19], [2.77, 2.17, 13.38], [5.02, 4.12, 13.64], [3.01, 4.07, 14.09], [1.42, 0.71, 14.13], [7.75, 4.49, 14.26], [3.25, 6.17, 14.39], [6.38, 3.35, 14.52], [7.98, 6.59, 14.56], [5.97, 6.54, 15.01], [5.03, 1.89, 15.27], [1.0, 2.01, 15.46], [3.26, 3.8, 16.1], [5.96, 3.92, 16.29], [8.22, 5.87, 16.55], [6.21, 5.81, 17.0], [4.61, 2.46, 17.04], [4.2, 6.24, 17.17], [3.25, 1.32, 17.3], [2.84, 5.1, 17.43], [1.24, 1.74, 17.47], [5.97, 1.69, 17.92], [8.23, 3.64, 18.18], [4.19, 3.75, 18.37], [6.45, 5.55, 19.01], [9.16, 5.66, 19.2], [1.47, 1.02, 19.46], [6.21, 0.97, 19.91], [7.8, 4.2, 19.95], [4.2, 1.39, 20.08], [6.44, 3.06, 20.21], [2.84, 0.25, 20.34], [4.43, 3.49, 20.37], [2.43, 3.44, 20.83], [4.68, 5.38, 21.09], [7.38, 5.5, 21.27], [6.46, 0.7, 21.92], [2.41, 0.81, 22.1], [4.68, 2.76, 22.38], [2.67, 2.71, 22.81], [4.25, 5.95, 22.85], [7.4, 3.14, 22.99], [2.9, 4.8, 23.12], [6.05, 2.0, 23.25], [7.63, 5.23, 23.28], [5.62, 5.18, 23.71], [4.69, 0.53, 23.99], [0.65, 0.64, 24.19], [2.85, 2.41, 24.84], [5.62, 2.54, 25.01], [7.8, 4.53, 25.35], [5.74, 4.49, 25.61], [4.3, 1.03, 25.77], [3.78, 4.81, 25.9], [6.11, 6.52, 26.04], [2.4, 3.65, 26.17], [0.93, 0.5, 26.28], [5.65, 0.28, 26.65], [7.88, 2.45, 27.06], [3.96, 2.4, 27.01], [6.86, 5.0, 46.32], [3.89, 4.13, 45.87], [5.39, 0.78, 45.78], [8.61, 5.08, 45.42], [1.72, 2.96, 45.4], [3.75, 2.17, 45.15], [7.16, 1.46, 44.87], [2.38, 0.57, 45.17], [5.47, 5.1, 44.88], [5.71, 2.92, 44.35], [3.47, 6.06, 44.17], [7.43, 5.21, 43.82], [3.49, 2.46, 43.18], [7.46, 1.73, 42.79], [5.23, 4.89, 42.59], [5.46, 2.67, 42.25], [5.28, 0.61, 42.1], [3.71, 6.26, 42.01], [7.17, 5.63, 41.82], [2.4, 4.7, 41.69], [2.2, 2.68, 41.55], [2.47, 0.46, 41.23], [6.95, 3.6, 41.05], [4.15, 2.8, 40.67], [0.28, 0.09, 39.99], [7.42, 5.89, 39.61], [1.97, 2.45, 39.41], [2.24, 0.22, 39.09], [5.24, 4.77, 38.93], [7.21, 3.87, 38.82], [3.95, 3.19, 38.66], [5.91, 2.29, 38.55], [5.72, 0.25, 38.4], [2.44, 4.62, 38.07], [3.73, 1.17, 37.87], [0.93, 0.38, 37.5], [7.0, 4.26, 36.81], [4.2, 3.46, 36.44], [5.49, 0.02, 36.24], [2.21, 4.39, 35.92], [2.02, 2.34, 35.76], [3.99, 1.44, 35.65], [0.73, 0.77, 35.49], [5.88, 6.46, 35.38], [5.69, 4.42, 35.22], [5.96, 2.19, 34.9], [3.71, 5.34, 34.7], [7.65, 4.54, 34.33], [3.78, 1.83, 33.64], [0.99, 1.01, 33.27], [5.48, 4.21, 33.08], [5.73, 1.96, 32.75], [8.74, 6.53, 32.47], [3.96, 5.6, 32.5], [7.44, 4.9, 32.29], [2.63, 4.03, 32.34], [2.47, 2.03, 32.04], [5.92, 6.36, 31.65], [7.22, 2.88, 31.55], [4.42, 2.33, 31.19], [3.75, 5.68, 30.46], [7.71, 4.97, 30.11], [2.3, 1.91, 29.88], [5.67, 6.01, 29.51], [5.62, 4.05, 28.82], [7.54, 3.11, 29.13], [4.28, 2.43, 29.16], [6.17, 1.6, 29.27], [9.19, 6.16, 28.94], [2.45, 4.2, 28.11], [4.06, 0.42, 28.73], [4.32, 6.42, 28.12]], "relaxed_positions_A": [[3.49, 5.18, 7.46], [6.05, 5.07, 7.44], [5.25, 0.62, 7.69], [3.32, 0.49, 8.22], [5.01, 4.01, 8.45], [1.34, 1.03, 8.25], [3.66, 2.73, 8.22], [9.8, 6.54, 8.54], [1.69, 3.04, 8.8], [6.36, 3.01, 9.13], [8.54, 5.0, 9.42], [4.56, 5.11, 9.79], [3.58, 0.33, 10.26], [6.27, 0.43, 10.4], [1.85, 2.36, 10.71], [6.57, 2.3, 11.14], [8.19, 5.57, 11.19], [4.55, 2.74, 11.33], [6.83, 4.42, 11.46], [3.21, 1.6, 11.61], [4.82, 4.83, 11.74], [2.78, 4.8, 12.1], [1.84, 0.16, 12.37], [4.55, 0.26, 12.53], [6.81, 2.06, 13.19], [2.77, 2.17, 13.38], [5.02, 4.12, 13.64], [3.01, 4.07, 14.09], [1.42, 0.71, 14.13], [7.75, 4.49, 14.26], [3.25, 6.17, 14.39], [6.38, 3.35, 14.52], [7.98, 6.59, 14.56], [5.97, 6.54, 15.01], [5.03, 1.89, 15.27], [1.0, 2.01, 15.46], [3.26, 3.8, 16.1], [5.96, 3.92, 16.29], [8.22, 5.87, 16.55], [6.21, 5.81, 17.0], [4.61, 2.46, 17.04], [4.2, 6.24, 17.17], [3.25, 1.32, 17.3], [2.84, 5.1, 17.43], [1.24, 1.74, 17.47], [5.97, 1.69, 17.92], [8.23, 3.64, 18.18], [4.19, 3.75, 18.37], [6.45, 5.55, 19.01], [9.16, 5.66, 19.2], [1.47, 1.02, 19.46], [6.21, 0.97, 19.91], [7.8, 4.2, 19.95], [4.2, 1.39, 20.08], [6.44, 3.06, 20.21], [2.84, 0.25, 20.34], [4.43, 3.49, 20.37], [2.43, 3.44, 20.83], [4.68, 5.38, 21.09], [7.38, 5.5, 21.27], [6.46, 0.7, 21.92], [2.42, 0.81, 22.1], [4.68, 2.76, 22.38], [2.67, 2.7, 22.83], [4.25, 5.95, 22.86], [7.4, 3.13, 22.99], [2.9, 4.8, 23.12], [6.04, 2.0, 23.24], [7.63, 5.22, 23.3], [5.62, 5.18, 23.72], [4.69, 0.52, 23.99], [0.65, 0.64, 24.19], [2.86, 2.41, 24.85], [5.62, 2.54, 25.01], [7.8, 4.52, 25.35], [5.74, 4.47, 25.64], [4.3, 1.03, 25.77], [3.78, 4.82, 25.91], [6.12, 6.52, 26.05], [2.4, 3.65, 26.18], [0.93, 0.5, 26.28], [5.66, 0.29, 26.64], [7.89, 2.43, 27.06], [3.96, 2.4, 27.02], [6.87, 5.01, 46.32], [3.9, 4.13, 45.87], [5.4, 0.79, 45.78], [8.62, 5.09, 45.42], [1.73, 2.97, 45.4], [3.76, 2.18, 45.15], [7.17, 1.46, 44.87], [2.39, 0.58, 45.16], [5.49, 5.1, 44.88], [5.72, 2.93, 44.35], [3.48, 6.06, 44.17], [7.44, 5.21, 43.82], [3.5, 2.47, 43.18], [7.47, 1.74, 42.79], [5.24, 4.89, 42.59], [5.47, 2.67, 42.25], [5.3, 0.62, 42.1], [3.72, 6.27, 42.01], [7.18, 5.63, 41.82], [2.41, 4.71, 41.69], [2.21, 2.68, 41.55], [2.48, 0.46, 41.23], [6.96, 3.6, 41.05], [4.17, 2.81, 40.67], [0.3, 0.1, 39.98], [7.43, 5.9, 39.61], [1.98, 2.45, 39.41], [2.25, 0.23, 39.09], [5.26, 4.78, 38.93], [7.22, 3.87, 38.82], [3.96, 3.2, 38.66], [5.92, 2.3, 38.55], [5.73, 0.26, 38.39], [2.45, 4.62, 38.07], [3.74, 1.18, 37.87], [0.95, 0.38, 37.5], [7.01, 4.26, 36.81], [4.21, 3.47, 36.44], [5.5, 0.03, 36.24], [2.23, 4.39, 35.92], [2.04, 2.35, 35.76], [4.0, 1.45, 35.65], [0.74, 0.77, 35.49], [5.89, 6.46, 35.38], [5.71, 4.42, 35.22], [5.97, 2.2, 34.9], [3.72, 5.34, 34.7], [7.66, 4.55, 34.33], [3.79, 1.84, 33.64], [1.0, 1.02, 33.27], [5.49, 4.21, 33.07], [5.75, 1.96, 32.75], [8.75, 6.54, 32.45], [3.97, 5.6, 32.5], [7.45, 4.9, 32.29], [2.64, 4.03, 32.35], [2.48, 2.03, 32.05], [5.93, 6.36, 31.65], [7.23, 2.87, 31.54], [4.44, 2.33, 31.19], [3.76, 5.66, 30.46], [7.72, 4.97, 30.11], [2.31, 1.91, 29.88], [5.68, 6.0, 29.52], [5.64, 4.04, 28.8], [7.54, 3.1, 29.14], [4.3, 2.42, 29.17], [6.18, 1.59, 29.28], [9.2, 6.16, 28.96], [2.44, 4.21, 28.1], [4.07, 0.41, 28.72], [4.33, 6.41, 28.12]], "largest_force_eV_per_A": 0.042}, "run_times": ["structure search with the learned potential PET-MAD and D3 (156 atoms): 427 s on 16 vCPUs (AMD EPYC).", "r²SCAN+rVV10 potentials and edges of a bulk crystal in our DFT code, 2 runs (12 atoms): 5 to 6 s each on 16 vCPUs (AMD EPYC).", "HSE06 band edges of a bulk crystal in our DFT code, 2 runs (12 atoms): 7 to 13 s each on 16 vCPUs (AMD EPYC).", "r²SCAN+rVV10 relaxation of a slab in our DFT code, 3 runs (72 to 156 atoms): 189 to 671 s each on 16 vCPUs (Intel Xeon).", "r²SCAN+rVV10 single point of a slab in our DFT code, 3 runs (72 to 156 atoms): 53 to 266 s each on 16 vCPUs (AMD EPYC, Intel Xeon)."]}